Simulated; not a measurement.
{"material": "Pm-3m TmAu(111) on P-3m1 BaMg₂As₂(0001)", "family": "metals on semiconductors and insulators", "design": {"substrate": "BaMg2As2", "film": "TmAu", "fit": 1}, "method": "One abrupt interface between two stoichiometric slabs in vacuum, at 0 K, with the film strained to the substrate. Indices are on the axes of each space group's standard setting. Each crystal was relaxed beforehand in r²SCAN+rVV10 in VASP. The learned potential PET-MAD ranked its faces and endings, and with D3 chose the arrangement, and but for magnetic metals and some other magnets set the film's thinning and inner displacements and each slab's far face, which DFT holds as they are. r²SCAN+rVV10 in our DFT code (PAW, 480 eV, dipole correction) relaxed up to 6 Å on each side of the interface, and the same atoms of each slab alone, for up to three pairs of endings. The values are those of the pair with the highest work of separation less the cost of its two cuts, which is the potential's less what the bare slabs gain in DFT. Band edges are those of the unstrained bulk crystals in HSE06, plus any spin–orbit shift from r²SCAN in VASP, lined up by the atoms' potentials in each slab's middle, and followed to the interface along any field there.", "check_against_measurements": {"summary": "The barriers were compared with published measurements on 249 pairs, whatever face was measured and with a pair's two barriers related by its measured gap, and were 0.45 eV off for electrons and 0.53 for holes (root mean square), with the largest misses on wide gaps. Their differences between two substrates under one metal beat predicting none, though for electrons only narrowly without the gaps of over 5 eV, but those between two metals on one substrate didn't: they were 0.44 eV off against 0.38, though 70% of those measured at 0.2 eV or more had the right sign. The works were compared with those of 62 pairs, mostly from liquid drops on ceramics or glass and then raised by 28% (the median by which the solid metals' calculated surface energies exceed their liquids' measured surface tensions), and were 0.76 J/m² too high on average, most of all on nitrides, SiC and diamond, and their differences were worse than predicting none (1.04 against 0.54 J/m²). The dipole is unchecked. Where two metals' barriers were calculated to differ by 0.65 eV or more, the measured difference was typically a third of that, so a ranking of metals is the calculation's, and may not hold in real contacts. The 25 electron barriers that were calculated at 0.6 eV or less, with 1.5 eV or more for holes, were 0.5 eV too low on average. About a fifth of the library was added after this comparison: most of its magnets, ordered alloys and semimetals, every crystal of over 24 atoms, and those with Pr, Nd or a noble gas. Eleven electron barriers with those metals, seven of them Cr's, were then 0.77 eV off, or 0.43 without Cr on BN, which was 2.2 eV too low. Three more were stopped unfinished.", "properties": {"electron barrier": {"bar": "missed, with an error in a change of substrate of 0.63 eV, against a bar of 0.40 and 1.31 for predicting no change", "least_change_taken_as_resolved": "0.65 eV"}, "hole barrier": {"bar": "missed, with an error in a change of substrate of 0.80 eV, against a bar of 0.40 and 1.71 for predicting no change", "least_change_taken_as_resolved": "0.8 eV"}}, "failed": {"a barrier's change between two metals on one substrate": "an error of 0.44 eV, against a bar of 0.40 and 0.38 for predicting no change", "work of separation": "an error in a change of 1.04 J/m², against a bar of 0.45 and 0.54 for predicting no change"}}, "known_limit": "Against measurements of liquid metals on crystals with a gap, this method's works of separation did worse than predicting no change. They are those of ideal, clean faces, and can be many times the measured ones, above all on diamond, SiC and nitrides. Where our DFT code holds a lanthanide's 4f shell in the core, it uses pslibrary's PAW files with an added f projector. That projector was set by agreement with VASP, so a repeat in VASP isn't wholly independent.", "warnings": ["The 4f electrons of Tm are held in the core, as for a trivalent atom, by pslibrary's PAW files with an added f projector that was set by agreement with VASP.", "Nothing tests how far the two crystals would react in time, or whether this interface could be grown. Other faces, endings or oxygen contents can give very different values."], "caution": "Some of these results are doubtful; see the notes after them.", "substrate": {"formula": "BaMg2As2", "space_group": "P-3m1", "lattice_lengths_A": [4.468, 4.468, 7.729], "face": "(0001)", "cells_in_the_ending": 1, "outer_planes_before_relaxing": "Mg, As at 0.8 Å, Ba at 2.9 Å", "on_the_relaxed_bare_face": "each element's outermost atom lies at a depth of 0.0 Å for Mg, 0.6 Å for As and 2.8 Å for Ba", "hse06_gap_eV": 1.57, "r2scan_rvv10_gap_without_spin_orbit_coupling_eV": 1.4, "spin_orbit_coupling_included": true, "bare_ionisation_energy_eV": 4.26, "bare_electron_affinity_eV": 2.69}, "film": {"formula": "TmAu", "space_group": "Pm-3m", "lattice_lengths_A": [3.51, 3.51, 3.51], "face": "(111)", "cells_in_the_ending": 1, "outer_planes_before_relaxing": "Tm, Au at 1.0 Å, Tm at 2.0 Å", "on_the_relaxed_bare_face": "each element's outermost atom lies at a depth of 0.0 Å for Tm and 0.8 Å for Au", "note": "The lattice lengths are the unstrained crystal's, and the bare levels the strained film's.", "bare_work_function_eV": 2.83}, "fit": "3 cells of TmAu(111) on 4 of BaMg₂As₂(0001), with [11-2] along [11-20], in 69.2 Å² and 96 atoms; the film is strained by +4.0% and +4.0% in the plane and −3.0% along its normal", "values": {"electron_barrier_eV": 0.25, "hole_barrier_eV": 1.33, "work_of_separation_J_per_m2": 1.5, "shortest_distance_across_A": 2.65, "interface_dipole_eV": -0.1}, "standard_errors": {}, "definitions": {"electron_barrier_eV": "The substrate's conduction edge less the Fermi level.", "hole_barrier_eV": "The Fermi level less the substrate's valence edge.", "work_of_separation_J_per_m2": "The energy to part the interface into two relaxed slabs, with the film still strained.", "shortest_distance_across_A": "The shortest distance between an atom of the substrate and one of the film.", "interface_dipole_eV": "How far joining raises the film's levels against the substrate's, from where a common vacuum level puts them."}, "search": ["the learned potential PET-MAD, with D3's dispersion, relaxed 32 placings of 2 pairs of endings, and has a work of separation of 1.48 J/m² for this one", "BaMg₂As₂ ends, before relaxing and in one cell of its face, in Mg, As at 0.8 Å, Ba at 2.9 Å", "TmAu ends, before relaxing and in one cell of its face, in Tm, Au at 1.0 Å, Tm at 2.0 Å", "the potential has no spin, and was given Y in place of Tm"], "other_endings": ["in the same DFT with TmAu ending in Au, Tm at 1.0 Å, Au at 2.0 Å, which ranks 0.20 J/m² behind: electron barrier 0.33 eV, hole barrier 1.25 eV, dipole +0.64 eV and work of separation 1.29 J/m², with a bare work function of 3.65 eV for TmAu and Au–Mg nearest across (its joined cell's furthest atom, of Mg, moved 2.56 Å; less sure, for a rearranged joined cell)"], "bonding": "shortest distance across 2.65 Å (Au–Mg, the film's atom first); contacts within 1.17 times their covalent radii and 0.7 Å of both atoms' shortest: Au–Mg 4.3 per nm² at 2.65–2.79 Å, Tm–As 7.2 per nm² at 2.80–3.49 Å, Tm–Mg 11.6 per nm² at 3.06–3.41 Å", "structure": {"cell_A": [[8.936, 0.0, 0.0], [-4.468, 7.739, 0.0], [0.0, 0.0, 48.0]], "symbols": "Mg As Ba As Mg Mg As Ba As Mg Mg As Ba As Mg Mg As Ba As Mg Mg As Ba As Mg Mg As Ba As Mg Mg As Ba As Mg Mg As Ba As Mg Mg As Ba As Mg Mg As Ba As Mg Mg As Ba As Mg Mg As Ba As Mg Au Tm Au Tm Au Tm Au Tm Au Tm Au Tm Au Tm Au Tm Au Tm Au Tm Au Tm Au Tm Au Tm Au Tm Au Tm Au Tm Au Tm Au Tm", "substrate_atoms": 60, "positions_from_the_learned_potential_A": [[2.23, 1.29, 7.19], [-0.0, 2.58, 7.77], [0.0, 0.0, 9.96], [2.23, 1.29, 12.07], [0.0, 2.58, 12.87], [2.23, 1.29, 14.77], [0.0, 2.58, 15.56], [0.0, 0.0, 17.68], [2.23, 1.29, 19.8], [0.0, 2.58, 20.6], [2.23, 1.29, 22.5], [0.0, 2.58, 23.29], [0.03, 0.01, 25.36], [2.29, 1.28, 27.93], [1.79, 3.75, 28.84], [-0.0, 5.16, 7.19], [-2.24, 6.45, 7.77], [-2.23, 3.87, 9.96], [0.0, 5.16, 12.07], [-2.23, 6.45, 12.87], [0.0, 5.16, 14.77], [-2.23, 6.45, 15.56], [-2.23, 3.87, 17.68], [0.0, 5.16, 19.8], [-2.23, 6.45, 20.6], [0.0, 5.16, 22.5], [-2.23, 6.45, 23.29], [-2.17, 3.86, 25.4], [-0.01, 5.34, 27.66], [-2.43, 6.36, 28.39], [6.7, 1.29, 7.19], [4.46, 2.58, 7.77], [4.47, 0.0, 9.96], [6.7, 1.29, 12.07], [4.47, 2.58, 12.87], [6.7, 1.29, 14.77], [4.47, 2.58, 15.56], [4.47, 0.0, 17.68], [6.7, 1.29, 19.8], [4.47, 2.58, 20.6], [6.7, 1.29, 22.5], [4.47, 2.58, 23.29], [4.43, 0.02, 25.38], [6.69, 1.23, 27.34], [4.76, 2.58, 28.45], [4.46, 5.16, 7.19], [2.23, 6.45, 7.77], [2.24, 3.87, 9.96], [4.47, 5.16, 12.07], [2.23, 6.45, 12.87], [4.47, 5.16, 14.77], [2.23, 6.45, 15.56], [2.23, 3.87, 17.68], [4.47, 5.16, 19.8], [2.23, 6.45, 20.6], [4.47, 5.16, 22.5], [2.23, 6.45, 23.29], [2.2, 3.87, 25.29], [4.4, 5.03, 27.46], [2.41, 6.57, 28.27], [-1.62, 4.88, 40.81], [-3.1, 7.46, 40.17], [-0.12, 7.46, 38.99], [-1.61, 4.88, 38.02], [-3.1, 7.46, 37.2], [-0.12, 7.46, 36.01], [-1.63, 4.93, 34.94], [-3.1, 7.47, 33.96], [-0.24, 7.53, 32.88], [-1.48, 4.8, 31.91], [-2.91, 7.42, 31.01], [-0.0, 7.51, 29.89], [2.85, 7.46, 40.81], [5.83, 2.3, 40.17], [-0.12, 2.3, 38.99], [2.86, 7.46, 38.02], [5.84, 2.3, 37.2], [-0.12, 2.3, 36.01], [2.89, 7.45, 35.09], [5.85, 2.3, 34.05], [-0.11, 2.23, 32.64], [2.77, 7.5, 32.17], [5.78, 2.36, 31.07], [-0.56, 1.68, 29.57], [2.85, 2.3, 40.81], [1.37, 4.88, 40.17], [4.35, 4.88, 38.99], [2.86, 2.3, 38.02], [1.37, 4.88, 37.2], [4.35, 4.88, 36.01], [2.88, 2.32, 34.92], [1.34, 4.85, 34.06], [4.34, 4.72, 33.17], [2.79, 2.35, 31.85], [1.45, 5.07, 31.14], [4.38, 5.1, 30.39]], "relaxed_positions_A": [[2.23, 1.29, 7.19], [-0.0, 2.58, 7.77], [0.0, 0.0, 9.96], [2.23, 1.29, 12.07], [0.0, 2.58, 12.87], [2.23, 1.29, 14.77], [0.0, 2.58, 15.56], [0.0, 0.0, 17.68], [2.23, 1.29, 19.8], [0.0, 2.58, 20.6], [2.23, 1.29, 22.5], [0.0, 2.58, 23.29], [0.04, 0.02, 25.41], [2.31, 1.24, 28.02], [1.62, 3.66, 28.92], [-0.0, 5.16, 7.19], [-2.24, 6.45, 7.77], [-2.23, 3.87, 9.96], [0.0, 5.16, 12.07], [-2.23, 6.45, 12.87], [0.0, 5.16, 14.77], [-2.23, 6.45, 15.56], [-2.23, 3.87, 17.68], [0.0, 5.16, 19.8], [-2.23, 6.45, 20.6], [0.0, 5.16, 22.5], [-2.23, 6.45, 23.29], [-2.16, 3.87, 25.43], [0.04, 5.35, 27.6], [-2.35, 6.28, 28.4], [6.7, 1.29, 7.19], [4.46, 2.58, 7.77], [4.47, 0.0, 9.96], [6.7, 1.29, 12.07], [4.47, 2.58, 12.87], [6.7, 1.29, 14.77], [4.47, 2.58, 15.56], [4.47, 0.0, 17.68], [6.7, 1.29, 19.8], [4.47, 2.58, 20.6], [6.7, 1.29, 22.5], [4.47, 2.58, 23.29], [4.44, 0.04, 25.44], [6.72, 1.24, 27.38], [4.73, 2.59, 28.45], [4.46, 5.16, 7.19], [2.23, 6.45, 7.77], [2.24, 3.87, 9.96], [4.47, 5.16, 12.07], [2.23, 6.45, 12.87], [4.47, 5.16, 14.77], [2.23, 6.45, 15.56], [2.23, 3.87, 17.68], [4.47, 5.16, 19.8], [2.23, 6.45, 20.6], [4.47, 5.16, 22.5], [2.23, 6.45, 23.29], [2.21, 3.87, 25.35], [4.43, 5.06, 27.46], [2.38, 6.54, 28.27], [-1.64, 4.86, 40.63], [-3.13, 7.44, 39.98], [-0.15, 7.44, 38.81], [-1.64, 4.86, 37.84], [-3.12, 7.44, 37.02], [-0.14, 7.43, 35.82], [-1.67, 4.97, 34.83], [-3.14, 7.46, 33.87], [-0.32, 7.64, 32.83], [-1.47, 4.8, 31.9], [-2.77, 7.31, 30.95], [0.04, 7.55, 29.95], [2.82, 7.44, 40.63], [5.81, 2.28, 39.98], [-0.15, 2.28, 38.81], [2.83, 7.44, 37.84], [5.81, 2.28, 37.02], [-0.14, 2.28, 35.82], [2.96, 7.4, 35.01], [5.83, 2.29, 33.99], [-0.22, 2.16, 32.67], [2.67, 7.44, 32.2], [5.66, 2.41, 31.08], [-0.72, 1.57, 29.72], [2.82, 2.28, 40.63], [1.34, 4.86, 39.98], [4.32, 4.86, 38.81], [2.83, 2.28, 37.84], [1.34, 4.86, 37.02], [4.33, 4.85, 35.82], [2.87, 2.3, 34.85], [1.32, 4.85, 34.05], [4.31, 4.63, 33.06], [2.72, 2.36, 31.86], [1.48, 5.05, 31.17], [4.35, 5.13, 30.35]], "largest_force_eV_per_A": 0.07}, "notes_on_the_results": {"warnings": ["The joined cell has rearranged, moving an atom of Mg in BaMg₂As₂ by 2.0 Å, and another search could end elsewhere."]}, "run_times": ["structure search with the learned potential PET-MAD and D3 (96 atoms): 156 s on 16 vCPUs (AMD EPYC).", "r²SCAN+rVV10 potentials and edges of a bulk crystal in our DFT code (5 atoms): 4 s on 16 vCPUs (AMD EPYC).", "HSE06 band edges of a bulk crystal in our DFT code (5 atoms): 6 s on 16 vCPUs (AMD EPYC).", "r²SCAN+rVV10 relaxation of a slab in our DFT code, 5 runs (36 to 96 atoms): 38 to 217 s each on 16 vCPUs (AMD EPYC, Intel Xeon).", "r²SCAN+rVV10 single point of a slab in our DFT code, 5 runs (36 to 96 atoms): 54 to 264 s each on 16 vCPUs (AMD EPYC)."]}